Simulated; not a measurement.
{"property": "how strain changes a point defect's energies", "host": "polar Hf0.5Zr0.5O2 with its cations ordered", "formula": "HfZrO4", "defect": "Sr on a site of Hf paired with an interstitial H", "symbol": "Sr_Hf–H_i", "method": "Plane-wave PAW DFT, in a supercell of 144 sites with one k-point away from Γ, Gaussian smearing of 0.01 eV and no symmetry, at 0 K and without vibrations, dispersion or spin–orbit coupling. Each charge starts from its own lowest site, structure and spin, which a search of many sites, rebonded shapes and random moves had found in r²SCAN and HSE06, without strain and with an older build. HSE06 relaxed the atoms to 0.005 eV/Å without strain, and to 0.01 at each strain of the series. DD-r²SCAN and r²SCAN each moved the atoms again, without strain. Each method has its own lattice and elastic constants, and its cutoff's middle is 510 eV in HSE06, 570 eV in DD-r²SCAN and 570 eV in r²SCAN. DD-r²SCAN is a dielectric-dependent global hybrid on r²SCAN, whose 20.5% of exact exchange is the inverse of r²SCAN's optical permittivity. Each relaxed cell was searched for lower electronic states. A strained one starts from the unstrained structure and magnetic order, so another form may come lower under strain. Dipoles come from the stress less the perfect supercell's, averaged over the defect's own symmetry. Charged formation energies have Kumagai and Oba's correction, with r²SCAN's static permittivity and its slope in the strain. Their dipoles take the band edge's own slope, in place of the program's estimated offset.", "known_error": "Against measurements, and as a share of their mean size, HSE06 missed the volumes of 12 dopants in Si, Ge, GaAs and diamond by 20% on average, the pressure shifts of 16 levels in Si, Ge, GaAs and InP by 19%, and the traceless dipoles of 6 defects in Si and diamond by 26%, with every clear sign right. Most of those levels' shifts are largely the band's own. No other host was checked, and so no oxide or nitride.", "definitions": "Strain and stress are positive in tension. The conventional cell's a lies along x and its b in the plane of x and y, and tensors are listed as xx, yy, zz, yz, xz and xy. The elastic dipole is minus the formation energy's slope in the strain, with the atoms' chemical potentials fixed. The relaxation volume is that energy's slope in the pressure, where 1 Å³ is 6.24 meV/GPa. It's the crystal's change of volume at a fixed number of sites. An atom's listed neighbours are only its nearest, and may leave out bonds that are over about a tenth longer. A charged defect's values depend on where its electrons go, and have the Fermi level tied to the valence band's top unless they name the conduction band. Where a strain splits either edge, dipoles and slopes take its mean, while the series takes the highest valence state and the lowest conduction one. Under biaxial strain the crystal is a film on the named plane with a free face, and under uniaxial stress a bar along the named direction with free sides, both by linear elasticity. The values hold only for the printed form and its copies under the host's symmetry. Any form on an unlike site or along an unlike bond wasn't strained, though it can lie close in energy and have slopes of the other sign.", "notes": ["By the search it can also take the charge +1 and +2, at which it wasn't strained."], "host_crystal": {"space_group": "Pc", "a_b_c_Å": {"HSE06": [5.256, 5.046, 5.072], "DD-r²SCAN": [5.242, 5.034, 5.059], "r²SCAN": [5.265, 5.051, 5.078]}, "β_in_HSE06_degrees": 90.2, "volume_per_atom_Å3": {"HSE06": 11.21, "DD-r²SCAN": 11.13, "r²SCAN": 11.25}, "bulk_modulus_GPa": {"HSE06": 215, "DD-r²SCAN": 227, "r²SCAN": 214}, "elastic_constants_in_HSE06_GPa": {"C11": 370, "C12": 141, "C13": 105, "C22": 415, "C23": 132, "C25": 3, "C33": 406, "C35": 3, "C44": 95, "C46": -2, "C55": 88, "C66": 130}, "band_gap_eV": {"HSE06": 5.63, "DD-r²SCAN": 6.36, "r²SCAN": 4.47}, "gap_under_pressure_meV_per_GPa": {"HSE06": 10.9, "DD-r²SCAN": 13.5, "r²SCAN": 13.0}, "dipole_to_add_per_unit_charge_for_the_conduction_band_in_HSE06_eV": [-0.3, 3.6, 4.3, 0.0, 0.6, 0.0]}, "states": [{"charge": -1, "net_spin_μB": 0, "structure_in_HSE06": {"point_group_within_0.1_Å": "1", "in_words": "One Sr has 7 O at 2.25 to 2.46 Å, and lies on a site of Hf, which in the perfect crystal has 7 neighbours at a mean 2.15 Å. One H lies between the sites, with 1 O at 0.97 Å. The host's other largest moves are O by 0.34 Å.", "nearest_atoms_Å": ["Sr -1.38 -0.21 0.18", "H 1.38 0.21 -0.20", "O 0.70 0.78 -0.58", "O -2.23 1.67 -0.72", "O -2.81 -1.39 1.53", "O -2.98 -1.40 -1.20", "O -0.68 0.78 2.29", "O 0.05 -1.69 1.51", "O -0.06 -1.74 -1.23"]}, "Bader_charges_and_volumes_in_HSE06": "Sr +1.60 e and 13.9 Å³; H +0.58 e and 1.6 Å³; the perfect host's Hf +2.78 e and 9.7 Å³; the perfect host's O -1.38 e and 11.9 Å³; the perfect host's Zr +2.74 e and 9.8 Å³", "elastic_dipole_eV": {"HSE06": [15.9, 22.9, 22.2, -0.3, 0.6, 1.2], "DD-r²SCAN": [17.1, 23.6, 22.6, -0.4, 0.6, 1.1], "r²SCAN": [16.2, 22.5, 21.9, -0.4, 0.5, 1.1]}, "relaxation_volume_Å3": {"HSE06": 14.9, "DD-r²SCAN": 14.8, "r²SCAN": 15.0}, "relaxation_volume_with_the_Fermi_level_at_the_conduction_band_Å3": {"HSE06": 13.1, "DD-r²SCAN": 12.6, "r²SCAN": 12.9}, "slopes_of_the_formation_energy": {"meV_per_%_of_biaxial_strain": {"(0 0 1)": {"HSE06": -258, "DD-r²SCAN": -272, "r²SCAN": -255}}, "meV_per_%_of_strain_under_uniaxial_stress": {"[1 0 0]": {"HSE06": -57, "DD-r²SCAN": -60, "r²SCAN": -57}}}}, {"charge": -3, "net_spin_μB": 0, "structure_in_HSE06": {"point_group_within_0.1_Å": "1", "in_words": "One Sr has 7 O at 2.33 to 2.51 Å and 1 H at 2.39 Å, and lies 0.19 Å from a site of Hf, which in the perfect crystal has 7 neighbours at a mean 2.15 Å. One H lies between the sites, with 1 Zr at 2.02 Å, 1 Hf at 2.06 Å, 4 O at 2.21 to 2.32 Å and 1 Sr at 2.39 Å. One O has 1 Zr at 2.03 Å, 1 Hf at 2.12 Å, 1 Zr at 2.23 Å, 1 H at 2.25 Å, 1 Sr at 2.35 Å and 2 O at 2.37 to 2.38 Å, and lies 0.81 Å from a site of O, which in the perfect crystal has 3 neighbours at a mean 2.11 Å. The host's other largest moves are O by 0.44 Å and O by 0.36 Å.", "nearest_atoms_Å": ["O -0.74 -0.14 -1.07", "H 0.16 -1.09 0.77", "Sr 0.58 1.23 0.32", "Zr 0.30 -1.34 2.76", "Zr 0.29 -1.31 -2.37", "Hf -1.83 -1.32 0.32", "O -0.84 -2.88 1.57", "Zr -2.19 1.19 -2.11", "O -1.49 -0.31 2.14", "O 1.95 -2.35 1.52", "O -0.88 2.48 1.64", "O 2.52 0.25 -0.61", "O -1.39 -0.23 -3.35", "O -2.94 0.36 -0.30", "O 1.22 0.39 2.50", "O 1.85 2.85 -1.07", "O 1.97 2.81 1.64", "O -1.04 2.55 -1.06"]}, "Bader_charges_and_volumes_in_HSE06": "Sr +1.58 e and 13.9 Å³; H -0.56 e and 6.0 Å³; O -1.37 e and 11.1 Å³", "elastic_dipole_eV": {"HSE06": [13.5, 25.3, 31.5, 5.6, -3.1, -0.6], "DD-r²SCAN": [14.8, 26.3, 32.9, 5.8, -3.4, -0.7], "r²SCAN": [14.1, 25.0, 31.8, 5.6, -3.3, -0.6]}, "relaxation_volume_Å3": {"HSE06": 17.1, "DD-r²SCAN": 17.3, "r²SCAN": 17.5}, "relaxation_volume_with_the_Fermi_level_at_the_conduction_band_Å3": {"HSE06": 11.9, "DD-r²SCAN": 10.9, "r²SCAN": 11.3}, "slopes_of_the_formation_energy": {"meV_per_%_of_biaxial_strain": {"(0 0 1)": {"HSE06": -204, "DD-r²SCAN": -214, "r²SCAN": -199}}, "meV_per_%_of_strain_under_uniaxial_stress": {"[1 0 0]": {"HSE06": -10, "DD-r²SCAN": -10, "r²SCAN": -10}}}}], "levels": [{"transition": "(-1/-3)", "above_the_valence_band_eV": {"HSE06": 4.07, "DD-r²SCAN": 4.42, "r²SCAN": 3.22}, "growth_of_its_distance_from_the_valence_band_meV_per_GPa": {"HSE06": 7, "DD-r²SCAN": 8, "r²SCAN": 8}, "growth_of_its_distance_from_the_conduction_band_meV_per_GPa": {"HSE06": 4, "DD-r²SCAN": 6, "r²SCAN": 5}}], "agreement_of_the_methods": "Each of the defect's volumes and slopes has 3 methods. Of the 10 that aren't close to zero, they agree on every sign, and their range is a median 6% of the largest size. They agree on the order of the charges' volumes.", "series_in_HSE06": {"hydrostatic_pressure": {"volume_change_%": [-1.5, 0.0, 1.5], "pressure_GPa": [3.38, 0.0, -3.06], "band_gap_eV": [5.668, 5.627, 5.598], "charge_-1": {"change_in_formation_energy_meV": [304, 0, -294], "mean_distance_from_Sr_to_its_7_nearest_O_Å": [2.376, 2.391, 2.407], "mean_distance_from_H_to_its_1_nearest_O_Å": [0.965, 0.966, 0.966]}, "charge_-3": {"change_in_formation_energy_meV": [357, 0, -334], "mean_distance_from_Sr_to_its_7_nearest_O_Å": [2.408, 2.422, 2.437], "mean_distance_from_H_to_its_1_nearest_Zr_Å": [2.007, 2.016, 2.027]}, "(-1/-3)_above_the_valence_band_eV": [4.094, 4.068, 4.047]}, "biaxial_strain_on_(0 0 1)": {"strain_%": [-2.0, -1.0, 0.0, 1.0, 2.0], "stress_GPa": [-10.21, -4.89, 0.0, 4.36, 8.01], "volume_change_per_unit_strain": 1.42, "band_gap_eV": [5.648, 5.638, 5.627, 5.625, 5.643], "rise_of_the_valence_top_beyond_its_mean_slope_meV": [0, -1, 0, -4, -19], "charge_-1": {"change_in_formation_energy_meV": [512, 260, 0, -252, -481], "mean_distance_from_Sr_to_its_7_nearest_O_Å": [2.365, 2.378, 2.391, 2.406, 2.422], "mean_distance_from_H_to_its_1_nearest_O_Å": [0.966, 0.966, 0.966, 0.966, 0.965]}, "charge_-3": {"change_in_formation_energy_meV": [378, 202, 0, -203, -384], "mean_distance_from_Sr_to_its_7_nearest_O_Å": [2.399, 2.41, 2.422, 2.435, 2.449], "mean_distance_from_H_to_its_1_nearest_Zr_Å": [2.048, 2.032, 2.016, 2.004, 1.994]}, "(-1/-3)_above_the_valence_band_eV": [4.0, 4.039, 4.068, 4.092, 4.116]}, "uniaxial_stress_along_[1 0 0]": {"strain_%": [-1.0, 0.0, 1.0], "stress_GPa": [-3.24, 0.0, 2.98], "volume_change_per_unit_strain": 0.55, "band_gap_eV": [5.607, 5.627, 5.648], "charge_-1": {"change_in_formation_energy_meV": [58, 0, -55], "mean_distance_from_Sr_to_its_7_nearest_O_Å": [2.386, 2.391, 2.397], "mean_distance_from_H_to_its_1_nearest_O_Å": [0.965, 0.966, 0.966]}, "charge_-3": {"change_in_formation_energy_meV": [7, 0, -14], "mean_distance_from_Sr_to_its_7_nearest_O_Å": [2.416, 2.422, 2.43], "mean_distance_from_H_to_its_1_nearest_Zr_Å": [2.019, 2.016, 2.015]}, "(-1/-3)_above_the_valence_band_eV": [4.042, 4.068, 4.088]}}, "run_times": ["HSE06 relaxation and search for lower states of the perfect supercell, in the DFT code (144 atoms): 38 s on one H100.", "HSE06 relaxation and search for lower states, in the DFT code, 2 runs (145 atoms): 41 to 62 s each on one H100.", "HSE06 relaxations and searches for lower states under strain of the perfect supercell, in the DFT code, 2 runs (144 atoms): 71 to 140 s each on one H200.", "HSE06 relaxations and searches for lower states under strain of the perfect supercell, in the DFT code (144 atoms): 72 s on one H100.", "HSE06 relaxations and searches for lower states under strain, in the DFT code, 2 runs (145 atoms): 265 to 277 s each on one H100.", "DD-r²SCAN relaxation and search for lower states of the perfect supercell, in the DFT code (144 atoms): 51 s on one H100.", "DD-r²SCAN relaxation and search for lower states, in the DFT code, 2 runs (145 atoms): 50 to 61 s each on one H100.", "r²SCAN relaxation and search for lower states of the perfect supercell, in the DFT code (144 atoms): 185 s on 8 vCPUs (AMD EPYC).", "r²SCAN relaxation and search for lower states, in the DFT code, 2 runs (145 atoms): 337 to 446 s each on 8 vCPUs (AMD EPYC 9755)."]}